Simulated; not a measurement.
{"formula": "ScSAt", "space_group": "Pmmn", "property": "band gap", "method": {"name": "HSE06, without phonons or spin–orbit coupling, but for the values that name the coupling", "program": "dft", "known_error": "We have no test against measurement on compounds of Po or At, and in our tests on 56 of Tl, Pb or Bi, HSE06 without spin–orbit coupling missed the measured gap by 0.5 eV on average, and was usually too wide."}, "notes": ["HSE06's band edges were sought on its k-mesh, at points where the ground state's bands lie at or near their edges, and where its own levels pointed to a narrower gap. So a place that symmetry doesn't fix is usually taken from those bands, and is only rough.", "The change that spin–orbit coupling makes to the gap is from HSE06 made self-consistent with it.", "In our tests on 16 gaps under 4 eV, HSE06 with the coupling was 0.2 eV narrower than measured on average, and it can be 1 eV narrower in an ionic crystal.", "Coordinates of k are in the reciprocal axes of the conventional cell.", "The remaining notes are on the crystal's structure and ground state.", "Nearly all the compounds of At from which the hull is built are copies of like elements' compounds, so a missing competing phase is likelier than usual.", "Spin–orbit coupling, left out unless a result names it, is strong in At. In our r²SCAN tests it raised four astatides' formation energies by 0.2 eV per At atom, lowered KAtF₄'s by as much, and narrowed the astatides' gaps by up to 0.9 eV."], "structure": {"origin_choice": 2, "cell": {"a": 3.958, "b": 5.063, "c": 9.21}, "sites": [["Sc", "2a", 0.25, 0.25, 0.1072], ["S", "2b", 0.25, 0.75, 0.073], ["At", "2b", 0.25, 0.75, 0.6519]], "relaxed_in": "r²SCAN+rVV10", "starting_structure": "a guess, made by putting other elements into another crystal's structure, with its cell estimated from like compounds, by learned potentials and a fit to DFT's volumes"}, "values": {"band_gap_eV": 2.13, "gap_type": "indirect", "valence_top_at": "Γ", "conduction_bottom_at": "near k = (0.25, 0, 0.5)", "least_direct_gap_eV": 2.23, "least_direct_gap_at": "Γ", "band_gap_with_spin_orbit_eV": 1.59, "least_direct_gap_with_spin_orbit_eV": 1.7}, "ground_state": {"method": "r²SCAN+rVV10", "program": "dft", "energy_above_hull_meV_per_atom": 0, "band_gap_eV": 1.54, "band_gap_with_spin_orbit_eV": 1.07, "magnetic_order": "none"}, "run_times": {"this_property": ["HSE06 single point with band energies, 2 runs (6 atoms, bands at 2 k-points): 18 s (30 k-points) and 32 s (64 k-points) on 16 vCPUs (Intel Xeon).", "HSE06+SOC single point with band energies (6 atoms, 30 k-points, bands at 2 k-points): 2.7 min on 16 vCPUs (Intel Xeon).", "Together these used 56 vCPU-minutes."]}}